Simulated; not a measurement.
{"series": "Wet etching by H₂O₂ with HF, as an oxidant, with 3 further water molecules: Si–GeH₃, with OH or GeH₃ on the centre", "what_changes": "the number of GeH₃ groups on the centre", "about": "These values are gathered from the members' own records, and the series may have further members that aren't given here. A pair of members is compared in the methods that have both. The methods disagree on it if two put it in opposite orders, each by more than any stated margin, and it's otherwise too close to tell if one is within that margin. Signs are counted likewise. A percentage is null where the mean size is within the margin. Agreement between methods doesn't show that they're right.", "quantities": [{"quantity": "the free-energy barrier at 25 °C, in kJ/mol, as the largest rise from the separate reactants, their complex or an intermediate", "methods_and_checks": ["Each cluster is a free molecule, whose name gives the bond that breaks after a dash, or as atoms 1 and 2 of its SMILES, and one step's rate isn't a film's etch rate. The functionals' values are def2-TZVPD single points by PySCF 2.15.1, in SMD water unless another continuum is named, on B3LYP-D4's structures, which a learned potential proposed, and with B3LYP-D4's vibrations. Any CCSD(T) is Psi4 1.11's DLPNO, with MP2's correction to the basis limit and ωB97M-V's solvation. The separate reactants are the cluster alone, and the etchant with its waters, each at 1 mol/L but for water, which is pure. Every method's barrier is along the path whose top is the lowest found by ωB97M-V, though it may start from a minimum beside that path, and every method's highest free energy is on that same path, which needn't be the lowest by the other methods. These calculations missed their check against measurements. ωB97M-V's barriers are 13 kJ/mol (17%) off on average for molecules in water, and order 49 of 53 clearly different pairs rightly, but its differences are about as far off as the measured ones are large. Against films' etch rates it's 27 kJ/mol (30%) off for Si, Ge and their compounds, and 44 (54%) too low for metals' oxides. It orders only 24 of 35 clear pairs of films rightly, and wrongly makes nitride faster than silica in dilute HF, and Ge slower than Si in H₂O₂.", "In our oxidations by peroxides, ωB97M-V is on average 14 kJ/mol (about 12% of the barrier) above CCSD(T) at 100 highest saddles whose O–O is over 1.7 Å, by up to 49, but on average level with it at 292 shorter ones. So a barrier with a long O–O is probably too high, and its choice between two mechanisms with unlike O–O lengths is unreliable.", "The products' complex is the lowest oxidised form that was found, which may lie further steps beyond the last saddle.", "The etchant's parts start together, and the cost of bringing them together from a dilute bath is left out."], "members": [{"member": "Si(OH)₃–GeH₃", "note": "Oxidation in several steps. Its zero leaves out the coming together of HF and H₂O₂ from a dilute bath, whose free energy is +10 kJ/mol by ωB97M-V at 1 mol/L, from three waters round each.", "ωB97M-V": 101.5, "PBE0-D3(BJ)": 80.0, "r²SCAN-D4": 53.7, "LC-ωPBE-D3(BJ)": 115.0, "ωB97M-V in C-PCM": 104.5}, {"member": "Si(GeH₃)(OH)₂–GeH₃", "note": "Oxidation in several steps. Its zero leaves out the coming together of HF and H₂O₂ from a dilute bath, whose free energy is +10 kJ/mol by ωB97M-V at 1 mol/L, from three waters round each.", "ωB97M-V": 92.1, "PBE0-D3(BJ)": 77.9, "r²SCAN-D4": 68.0, "LC-ωPBE-D3(BJ)": 111.0, "ωB97M-V in C-PCM": 85.7}, {"member": "Si(GeH₃)₂(OH)–GeH₃", "note": "Oxidation in several steps. Its zero leaves out the coming together of HF and H₂O₂ from a dilute bath, whose free energy is +10 kJ/mol by ωB97M-V at 1 mol/L, from three waters round each. Its record lists a doubt.", "ωB97M-V": 93.1, "PBE0-D3(BJ)": 82.5, "r²SCAN-D4": 80.0, "LC-ωPBE-D3(BJ)": 110.5, "ωB97M-V in C-PCM": 99.8}, {"member": "Si(GeH₃)₃–GeH₃", "note": "Oxidation in one step. Its zero leaves out the coming together of HF and H₂O₂ from a dilute bath, whose free energy is +10 kJ/mol by ωB97M-V at 1 mol/L, from three waters round each.", "ωB97M-V": 148.0, "PBE0-D3(BJ)": 134.5, "r²SCAN-D4": 100.1, "LC-ωPBE-D3(BJ)": 172.2, "ωB97M-V in C-PCM": 156.3}], "agreement": {"margin": 4.0, "all methods": {"on_each_member's_sign": {"agree": 4, "disagree": 0}, "on_each_pair's_order": {"agree": 3, "disagree": 2, "too_close_to_tell": 1}}, "PBE0-D3(BJ) against ωB97M-V": {"on_each_member's_sign": {"agree": 4, "disagree": 0}, "on_each_pair's_order": {"agree": 3, "disagree": 0, "too_close_to_tell": 3}, "mean_difference": -14.9, "mean_absolute_difference_as_percent_of_the_mean_size": 13.8, "mean_absolute_difference_in_changes_between_members_as_percent_of_their_mean_size": 19.0}, "r²SCAN-D4 against ωB97M-V": {"on_each_member's_sign": {"agree": 4, "disagree": 0}, "on_each_pair's_order": {"agree": 3, "disagree": 2, "too_close_to_tell": 1}, "mean_difference": -33.2, "mean_absolute_difference_as_percent_of_the_mean_size": 30.6, "mean_absolute_difference_in_changes_between_members_as_percent_of_their_mean_size": 72.7}, "LC-ωPBE-D3(BJ) against ωB97M-V": {"on_each_member's_sign": {"agree": 4, "disagree": 0}, "on_each_pair's_order": {"agree": 4, "disagree": 0, "too_close_to_tell": 2}, "mean_difference": 18.5, "mean_absolute_difference_as_percent_of_the_mean_size": 17.0, "mean_absolute_difference_in_changes_between_members_as_percent_of_their_mean_size": 19.1}, "ωB97M-V in C-PCM against ωB97M-V": {"on_each_member's_sign": {"agree": 4, "disagree": 0}, "on_each_pair's_order": {"agree": 5, "disagree": 0, "too_close_to_tell": 1}, "mean_difference": 2.9, "mean_absolute_difference_as_percent_of_the_mean_size": 5.6, "mean_absolute_difference_in_changes_between_members_as_percent_of_their_mean_size": 27.1}}}, {"quantity": "the path's highest free energy above the separate reactants at 25 °C, in kJ/mol", "methods_and_checks": ["Each cluster is a free molecule, whose name gives the bond that breaks after a dash, or as atoms 1 and 2 of its SMILES, and one step's rate isn't a film's etch rate. The functionals' values are def2-TZVPD single points by PySCF 2.15.1, in SMD water unless another continuum is named, on B3LYP-D4's structures, which a learned potential proposed, and with B3LYP-D4's vibrations. Any CCSD(T) is Psi4 1.11's DLPNO, with MP2's correction to the basis limit and ωB97M-V's solvation. The separate reactants are the cluster alone, and the etchant with its waters, each at 1 mol/L but for water, which is pure. Every method's barrier is along the path whose top is the lowest found by ωB97M-V, though it may start from a minimum beside that path, and every method's highest free energy is on that same path, which needn't be the lowest by the other methods. These calculations missed their check against measurements. ωB97M-V's barriers are 13 kJ/mol (17%) off on average for molecules in water, and order 49 of 53 clearly different pairs rightly, but its differences are about as far off as the measured ones are large. Against films' etch rates it's 27 kJ/mol (30%) off for Si, Ge and their compounds, and 44 (54%) too low for metals' oxides. It orders only 24 of 35 clear pairs of films rightly, and wrongly makes nitride faster than silica in dilute HF, and Ge slower than Si in H₂O₂.", "In our oxidations by peroxides, ωB97M-V is on average 14 kJ/mol (about 12% of the barrier) above CCSD(T) at 100 highest saddles whose O–O is over 1.7 Å, by up to 49, but on average level with it at 292 shorter ones. So a barrier with a long O–O is probably too high, and its choice between two mechanisms with unlike O–O lengths is unreliable.", "The products' complex is the lowest oxidised form that was found, which may lie further steps beyond the last saddle.", "The etchant's parts start together, and the cost of bringing them together from a dilute bath is left out."], "members": [{"member": "Si(OH)₃–GeH₃", "ωB97M-V": 101.5, "PBE0-D3(BJ)": 80.0, "r²SCAN-D4": 53.7, "LC-ωPBE-D3(BJ)": 115.0, "ωB97M-V in C-PCM": 104.5}, {"member": "Si(GeH₃)(OH)₂–GeH₃", "ωB97M-V": 92.1, "PBE0-D3(BJ)": 77.9, "r²SCAN-D4": 68.0, "LC-ωPBE-D3(BJ)": 111.0, "ωB97M-V in C-PCM": 85.7}, {"member": "Si(GeH₃)₂(OH)–GeH₃", "ωB97M-V": 93.1, "PBE0-D3(BJ)": 82.5, "r²SCAN-D4": 80.0, "LC-ωPBE-D3(BJ)": 110.5, "ωB97M-V in C-PCM": 99.8}, {"member": "Si(GeH₃)₃–GeH₃", "ωB97M-V": 148.0, "PBE0-D3(BJ)": 134.5, "r²SCAN-D4": 100.1, "LC-ωPBE-D3(BJ)": 172.2, "ωB97M-V in C-PCM": 156.3}], "agreement": {"margin": 4.0, "all methods": {"on_each_member's_sign": {"agree": 4, "disagree": 0}, "on_each_pair's_order": {"agree": 3, "disagree": 2, "too_close_to_tell": 1}}, "PBE0-D3(BJ) against ωB97M-V": {"on_each_member's_sign": {"agree": 4, "disagree": 0}, "on_each_pair's_order": {"agree": 3, "disagree": 0, "too_close_to_tell": 3}, "mean_difference": -14.9, "mean_absolute_difference_as_percent_of_the_mean_size": 13.8, "mean_absolute_difference_in_changes_between_members_as_percent_of_their_mean_size": 19.0}, "r²SCAN-D4 against ωB97M-V": {"on_each_member's_sign": {"agree": 4, "disagree": 0}, "on_each_pair's_order": {"agree": 3, "disagree": 2, "too_close_to_tell": 1}, "mean_difference": -33.2, "mean_absolute_difference_as_percent_of_the_mean_size": 30.6, "mean_absolute_difference_in_changes_between_members_as_percent_of_their_mean_size": 72.7}, "LC-ωPBE-D3(BJ) against ωB97M-V": {"on_each_member's_sign": {"agree": 4, "disagree": 0}, "on_each_pair's_order": {"agree": 4, "disagree": 0, "too_close_to_tell": 2}, "mean_difference": 18.5, "mean_absolute_difference_as_percent_of_the_mean_size": 17.0, "mean_absolute_difference_in_changes_between_members_as_percent_of_their_mean_size": 19.1}, "ωB97M-V in C-PCM against ωB97M-V": {"on_each_member's_sign": {"agree": 4, "disagree": 0}, "on_each_pair's_order": {"agree": 5, "disagree": 0, "too_close_to_tell": 1}, "mean_difference": 2.9, "mean_absolute_difference_as_percent_of_the_mean_size": 5.6, "mean_absolute_difference_in_changes_between_members_as_percent_of_their_mean_size": 27.1}}}]}